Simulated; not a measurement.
{"material": "F-43m GaP(110) on Ia-3 Y₂O₃(110)", "family": "junctions of semiconductors and insulators", "design": {"substrate": "Y2O3", "film": "GaP", "fit": 1}, "method": "One abrupt interface between two stoichiometric slabs in vacuum, at 0 K, with the film strained to the substrate. Indices are on the axes of each space group's standard setting. Each crystal was relaxed beforehand in r²SCAN+rVV10 in VASP. The learned potential PET-MAD ranked its faces and endings, and with D3 chose the arrangement, and but for magnetic metals and some other magnets set the film's thinning and inner displacements and each slab's far face, which DFT holds as they are. r²SCAN+rVV10 in our DFT code (PAW, 480 eV, dipole correction) relaxed up to 6 Å on each side of the interface, and the same atoms of each slab alone, for up to three pairs of endings. The values are those of the pair with the highest work of separation less the cost of its two cuts, which is the potential's less what the bare slabs gain in DFT. Band edges are those of the unstrained bulk crystals in HSE06, plus any spin–orbit shift from r²SCAN in VASP, lined up by the atoms' potentials in each slab's middle, and followed to the interface along any field there.", "check_against_measurements": {"summary": "The valence offsets were compared with published measurements on 103 pairs, whatever face was measured, and the conduction offsets on 40, many of them derived from measured gaps. They were 0.91 and 0.93 eV off (root mean square). Half of the valence offsets were within 0.38 eV, but 19 missed by over 1 eV, and the worst by 3.9 eV. Sorted afterwards, those with a face that is said to be made neutral by a partly filled plane, or with a warning of a field, did no better than predicting no change, and those with a gap of over 6 eV were about 1.2 eV off. The work and the dipole are unchecked. About a fifth of the library was added after this comparison: most of its magnets, ordered alloys and semimetals, every crystal of over 24 atoms, and those with Pr, Nd or a noble gas.", "properties": {"valence offset": {"bar": "missed, with a mean error in a change of 0.92 eV, against a bar of 0.35 and 1.76 for predicting no change", "least_change_taken_as_resolved": "0.95 eV"}, "conduction offset": {"bar": "missed, with a mean error in a change of 0.70 eV, against a bar of 0.35 and 1.42 for predicting no change", "least_change_taken_as_resolved": "0.95 eV"}}}, "known_limit": "Our DFT code often warns that a k-mesh, which is shifted off Γ, lacks the crystal's symmetry. For 107 bulk crystals with that warning, the HSE06 gaps were within 0.1 eV of VASP's. Its effect on the slabs is untested.", "warnings": ["Only those faces of Y₂O₃ that have small cells were tried, so it may have one of lower energy.", "Nothing tests how far the two crystals would react in time, or whether this interface could be grown. Other faces, endings or oxygen contents can give very different values."], "substrate": {"formula": "Y2O3", "space_group": "Ia-3", "lattice_lengths_A": [10.585, 10.585, 10.585], "face": "(110)", "cells_in_the_ending": 1, "outer_planes_before_relaxing": "Y₃O₃, YO₃ at 0.4 Å, YO₃ at 1.9 Å, Y₃O₂ at 2.2 Å", "on_the_relaxed_bare_face": "each element's outermost atom lies at a depth of 0.0 Å for O and 0.1 Å for Y", "hse06_gap_eV": 5.68, "r2scan_rvv10_gap_without_spin_orbit_coupling_eV": 4.61, "spin_orbit_coupling_included": true, "bare_ionisation_energy_eV": 5.92, "bare_electron_affinity_eV": 0.25}, "film": {"formula": "GaP", "space_group": "F-43m", "lattice_lengths_A": [5.434, 5.434, 5.434], "face": "(110)", "cells_in_the_ending": 1, "outer_planes_before_relaxing": "GaP, GaP at 1.9 Å", "on_the_relaxed_bare_face": "each element's outermost atom lies at a depth of 0.0 Å for P and 0.6 Å for Ga", "note": "The lattice lengths are the unstrained crystal's, and the bare levels the strained film's.", "hse06_gap_eV": 2.21, "r2scan_rvv10_gap_without_spin_orbit_coupling_eV": 1.79, "spin_orbit_coupling_included": true, "bare_ionisation_energy_eV": 5.66, "bare_electron_affinity_eV": 3.44}, "fit": "4 cells of GaP(110) on 1 of Y₂O₃(110), with [1-11] along [1-1-1], in 79.2 Å² and 180 atoms; the film is strained by −2.6% and −2.6% in the plane and +1.7% along its normal", "values": {"valence_offset_eV": 3.05, "conduction_offset_eV": -0.42, "work_of_separation_J_per_m2": 1.54, "shortest_distance_across_A": 1.91, "interface_dipole_eV": 2.78, "alignment": "straddling (type I), with the lower conduction edge in GaP and the higher valence edge in GaP"}, "standard_errors": {}, "definitions": {"valence_offset_eV": "The film's valence edge less the substrate's.", "conduction_offset_eV": "The film's conduction edge less the substrate's.", "work_of_separation_J_per_m2": "The energy to part the interface into two relaxed slabs, with the film still strained.", "shortest_distance_across_A": "The shortest distance between an atom of the substrate and one of the film.", "interface_dipole_eV": "How far joining raises the film's levels against the substrate's, from where a common vacuum level puts them."}, "search": ["the learned potential PET-MAD, with D3's dispersion, relaxed 32 placings of 2 pairs of endings, and has a work of separation of 1.59 J/m² for this one", "Y₂O₃ ends, before relaxing and in one cell of its face, in Y₃O₃, YO₃ at 0.4 Å, YO₃ at 1.9 Å, Y₃O₂ at 2.2 Å", "GaP ends, before relaxing and in one cell of its face, in GaP, GaP at 1.9 Å"], "other_endings": ["in the same DFT with Y₂O₃ ending in YO₃, Y₃O₂ at 0.4 Å, O at 0.6 Å, Y₃O₃ at 2.1 Å, which ranks 0.07 J/m² behind: valence offset +2.66 eV, conduction offset −0.81 eV, dipole +2.22 eV and work of separation 1.46 J/m², with a bare ionisation energy of 6.10 eV for Y₂O₃ and Ga–O nearest across (its joined cell's furthest atom, of Ga, moved 0.58 Å)"], "bonding": "shortest distance across 1.91 Å (Ga–O, the film's atom first); contacts within 1.17 times their covalent radii and 0.7 Å of both atoms' shortest: Ga–O 5.0 per nm² at 1.91–2.03 Å, P–Y 5.0 per nm² at 2.73–2.87 Å", "structure": {"cell_A": [[9.167, 0.0, 0.0], [-3.056, 8.643, 0.0], [0.0, 0.0, 50.4]], "symbols": "O Y O O Y Y O O Y O Y O O O Y Y O O O Y O Y O O Y Y O O Y O Y O O O Y Y O O O Y O Y O O Y Y O O Y O Y O O O Y Y O O O Y O Y O O Y Y O O Y O Y O O O Y Y O O O Y O Y O O Y Y O O Y O Y O O O Y Y O O O Y Ga P Ga P Ga P Ga P Ga P Ga P Ga P Ga P Ga P Ga P Ga P Ga P Ga P Ga P Ga P Ga P Ga P Ga P Ga P Ga P Ga P Ga P Ga P Ga P Ga P Ga P Ga P Ga P Ga P Ga P Ga P Ga P Ga P Ga P Ga P Ga P Ga P Ga P Ga P Ga P", "substrate_atoms": 100, "positions_from_the_learned_potential_A": [[0.86, 4.26, 6.77], [4.31, 0.22, 6.96], [3.83, 2.34, 6.83], [6.65, 5.92, 6.99], [1.54, 2.23, 7.14], [4.61, 6.53, 7.16], [2.45, 6.98, 7.03], [-0.66, 1.96, 7.34], [-1.24, 4.17, 7.31], [2.27, 0.02, 7.38], [1.72, 5.35, 8.48], [5.25, 7.83, 8.71], [5.25, 0.82, 8.78], [4.04, 5.23, 8.75], [4.41, 3.0, 8.87], [-1.72, 7.27, 8.79], [6.6, 3.38, 9.01], [2.09, 3.11, 9.05], [-0.47, 5.4, 9.01], [7.48, 1.26, 9.12], [-0.73, 8.54, 10.42], [4.38, 6.63, 10.54], [2.06, 6.44, 10.5], [-0.46, 2.31, 10.69], [-1.51, 4.33, 10.76], [4.58, 0.0, 10.78], [6.59, 6.34, 10.83], [4.05, 2.21, 11.0], [1.74, 2.03, 10.99], [6.85, 0.08, 11.09], [-1.33, 7.42, 12.38], [6.58, 3.24, 12.46], [4.05, 5.59, 12.47], [-0.47, 5.26, 12.54], [1.73, 5.68, 12.63], [7.84, 1.36, 12.63], [2.06, 3.47, 12.71], [0.86, 7.84, 12.78], [0.86, 0.81, 12.79], [4.38, 3.38, 12.87], [3.92, 8.64, 14.18], [7.44, 4.46, 14.26], [-2.33, 6.71, 14.26], [3.78, 1.84, 14.42], [4.58, 6.48, 14.5], [1.53, 2.16, 14.5], [-0.73, 2.48, 14.58], [2.33, 6.25, 14.74], [1.73, 8.5, 14.74], [5.25, 4.33, 14.82], [7.84, 0.94, 16.13], [2.19, 3.52, 16.21], [-0.86, 5.12, 16.21], [0.99, 0.85, 16.29], [-1.73, 7.28, 16.37], [4.38, 2.96, 16.37], [0.47, 7.7, 16.45], [5.12, 7.38, 16.53], [5.64, 1.08, 16.53], [1.33, 5.54, 16.61], [5.38, 4.23, 17.92], [1.33, 2.3, 18.0], [8.17, 2.12, 18.0], [2.58, 6.62, 18.16], [4.58, 0.0, 18.24], [-1.53, 4.32, 18.24], [3.53, 2.02, 18.32], [-2.06, 6.52, 18.48], [4.78, 6.34, 18.48], [0.73, 4.41, 18.56], [4.76, 3.1, 19.9], [0.46, 7.57, 19.98], [1.01, 1.26, 19.97], [5.62, 0.93, 20.09], [7.82, 1.34, 20.07], [1.71, 5.68, 20.1], [5.11, 7.78, 20.19], [6.99, 3.51, 20.24], [3.89, 5.14, 20.26], [-1.75, 7.71, 20.33], [0.83, 4.3, 21.72], [4.33, 0.13, 21.78], [3.71, 2.31, 21.75], [6.8, 6.19, 21.94], [1.5, 2.13, 22.02], [4.51, 6.45, 21.99], [2.29, 6.86, 22.08], [8.49, 1.73, 22.19], [-1.39, 4.17, 22.18], [-0.92, 8.59, 22.35], [1.71, 5.25, 23.58], [5.2, 7.68, 24.07], [5.1, 0.77, 24.01], [3.81, 4.96, 23.26], [4.36, 3.01, 23.82], [-1.78, 7.26, 23.8], [6.41, 3.03, 23.27], [2.04, 3.06, 24.13], [-0.62, 5.41, 24.18], [7.3, 1.16, 23.89], [4.58, 3.33, 43.01], [5.44, 1.31, 43.63], [4.8, 0.4, 41.53], [5.54, 4.69, 41.42], [4.79, 3.63, 39.47], [5.53, 1.43, 39.51], [4.8, 0.4, 37.54], [5.54, 4.7, 37.54], [4.8, 3.64, 35.59], [5.54, 1.46, 35.59], [4.8, 0.4, 33.64], [5.54, 4.7, 33.64], [4.8, 3.64, 31.69], [5.54, 1.46, 31.68], [4.8, 0.42, 29.7], [5.55, 4.7, 29.76], [4.85, 3.69, 27.79], [5.5, 1.45, 27.7], [4.65, 0.19, 25.8], [5.58, 4.7, 25.83], [7.63, 1.17, 43.01], [5.44, 7.79, 43.63], [4.8, 6.88, 41.53], [-0.57, 2.53, 41.42], [7.84, 1.47, 39.47], [5.53, 7.92, 39.51], [4.8, 6.89, 37.54], [-0.57, 2.54, 37.54], [7.85, 1.48, 35.59], [5.54, 7.94, 35.59], [4.8, 6.89, 33.64], [-0.57, 2.54, 33.64], [7.85, 1.48, 31.69], [5.54, 7.94, 31.68], [4.81, 6.89, 29.72], [-0.57, 2.54, 29.76], [7.81, 1.47, 27.86], [5.52, 7.94, 27.76], [4.7, 6.82, 25.81], [-0.63, 2.48, 25.92], [1.52, 5.49, 43.01], [2.38, 3.47, 43.63], [1.75, 2.56, 41.53], [2.48, 6.85, 41.42], [1.73, 5.79, 39.47], [2.47, 3.59, 39.51], [1.74, 2.56, 37.54], [2.49, 6.86, 37.54], [1.74, 5.81, 35.59], [2.49, 3.62, 35.59], [1.74, 2.56, 33.64], [2.49, 6.86, 33.64], [1.74, 5.81, 31.69], [2.49, 3.62, 31.68], [1.75, 2.57, 29.71], [2.5, 6.88, 29.77], [1.77, 5.79, 27.86], [2.52, 3.61, 27.76], [1.64, 2.44, 25.88], [2.42, 6.73, 25.86], [-1.54, 7.65, 43.01], [-0.67, 5.63, 43.63], [-1.31, 4.72, 41.53], [2.48, 0.37, 41.42], [-1.32, 7.95, 39.47], [-0.58, 5.76, 39.51], [-1.31, 4.72, 37.54], [2.49, 0.38, 37.54], [-1.31, 7.97, 35.59], [-0.57, 5.78, 35.59], [-1.31, 4.72, 33.64], [2.49, 0.38, 33.64], [-1.31, 7.97, 31.69], [-0.57, 5.78, 31.68], [-1.31, 4.73, 29.73], [2.49, 0.38, 29.76], [-1.33, 7.96, 27.84], [-0.54, 5.79, 27.8], [-1.28, 4.67, 25.87], [2.37, 0.26, 25.84]], "relaxed_positions_A": [[0.86, 4.26, 6.77], [4.31, 0.22, 6.96], [3.83, 2.34, 6.83], [6.65, 5.92, 6.99], [1.54, 2.23, 7.14], [4.61, 6.53, 7.16], [2.45, 6.98, 7.03], [-0.66, 1.96, 7.34], [-1.24, 4.17, 7.31], [2.27, 0.02, 7.38], [1.72, 5.35, 8.48], [5.25, 7.83, 8.71], [5.25, 0.82, 8.78], [4.04, 5.23, 8.75], [4.41, 3.0, 8.87], [-1.72, 7.27, 8.79], [6.6, 3.38, 9.01], [2.09, 3.11, 9.05], [-0.47, 5.4, 9.01], [7.48, 1.26, 9.12], [-0.73, 8.54, 10.42], [4.38, 6.63, 10.54], [2.06, 6.44, 10.5], [-0.46, 2.31, 10.69], [-1.51, 4.33, 10.76], [4.58, 0.0, 10.78], [6.59, 6.34, 10.83], [4.05, 2.21, 11.0], [1.74, 2.03, 10.99], [6.85, 0.08, 11.09], [-1.33, 7.42, 12.38], [6.58, 3.24, 12.46], [4.05, 5.59, 12.47], [-0.47, 5.26, 12.54], [1.73, 5.68, 12.63], [7.84, 1.36, 12.63], [2.06, 3.47, 12.71], [0.86, 7.84, 12.78], [0.86, 0.81, 12.79], [4.38, 3.38, 12.87], [3.92, 8.64, 14.18], [7.44, 4.46, 14.26], [-2.33, 6.71, 14.26], [3.78, 1.84, 14.42], [4.58, 6.48, 14.5], [1.53, 2.16, 14.5], [-0.73, 2.48, 14.58], [2.33, 6.25, 14.74], [1.73, 8.5, 14.74], [5.25, 4.33, 14.82], [7.84, 0.94, 16.13], [2.19, 3.52, 16.21], [-0.86, 5.12, 16.21], [0.99, 0.85, 16.29], [-1.73, 7.28, 16.37], [4.38, 2.96, 16.37], [0.47, 7.7, 16.45], [5.12, 7.38, 16.53], [5.64, 1.08, 16.53], [1.33, 5.54, 16.61], [5.38, 4.23, 17.92], [1.33, 2.3, 18.0], [8.17, 2.12, 18.0], [2.58, 6.62, 18.16], [4.58, 0.0, 18.24], [-1.53, 4.32, 18.24], [3.53, 2.02, 18.32], [-2.06, 6.52, 18.48], [4.78, 6.34, 18.48], [0.73, 4.41, 18.56], [4.77, 3.1, 19.91], [0.46, 7.58, 19.97], [1.01, 1.26, 19.96], [5.62, 0.93, 20.07], [7.83, 1.34, 20.08], [1.72, 5.68, 20.11], [5.11, 7.79, 20.17], [7.0, 3.52, 20.23], [3.9, 5.14, 20.24], [-1.75, 7.71, 20.34], [0.83, 4.3, 21.69], [4.32, 0.14, 21.78], [3.7, 2.31, 21.73], [6.8, 6.18, 21.92], [1.5, 2.13, 22.02], [4.51, 6.46, 21.99], [2.28, 6.86, 22.06], [8.49, 1.74, 22.19], [-1.39, 4.17, 22.19], [-0.92, 8.59, 22.34], [1.71, 5.25, 23.57], [5.19, 7.68, 24.03], [5.08, 0.77, 23.99], [3.8, 4.94, 23.22], [4.35, 3.01, 23.84], [-1.79, 7.25, 23.81], [6.38, 3.01, 23.22], [2.03, 3.06, 24.11], [-0.61, 5.4, 24.15], [7.28, 1.14, 23.87], [4.57, 3.32, 43.01], [5.43, 1.3, 43.64], [4.79, 0.4, 41.54], [5.53, 4.68, 41.42], [4.78, 3.62, 39.47], [5.52, 1.43, 39.52], [4.79, 0.4, 37.55], [5.53, 4.69, 37.55], [4.79, 3.64, 35.6], [5.53, 1.45, 35.6], [4.79, 0.4, 33.65], [5.53, 4.69, 33.65], [4.79, 3.64, 31.69], [5.53, 1.45, 31.69], [4.79, 0.42, 29.7], [5.54, 4.69, 29.76], [4.85, 3.69, 27.78], [5.49, 1.45, 27.68], [4.64, 0.2, 25.8], [5.58, 4.7, 25.81], [7.62, 1.16, 43.01], [5.43, 7.78, 43.64], [4.79, 6.88, 41.54], [-0.58, 2.52, 41.42], [7.84, 1.46, 39.47], [5.52, 7.91, 39.52], [4.79, 6.88, 37.55], [-0.58, 2.53, 37.55], [7.84, 1.48, 35.6], [5.53, 7.93, 35.6], [4.79, 6.88, 33.65], [-0.58, 2.53, 33.65], [7.84, 1.48, 31.69], [5.53, 7.93, 31.69], [4.8, 6.88, 29.73], [-0.57, 2.53, 29.76], [7.81, 1.47, 27.85], [5.52, 7.93, 27.75], [4.7, 6.83, 25.81], [-0.64, 2.48, 25.89], [1.51, 5.48, 43.01], [2.37, 3.46, 43.64], [1.74, 2.56, 41.54], [2.48, 6.84, 41.42], [1.72, 5.78, 39.47], [2.46, 3.59, 39.52], [1.73, 2.56, 37.55], [2.48, 6.85, 37.55], [1.73, 5.8, 35.6], [2.48, 3.61, 35.6], [1.73, 2.56, 33.65], [2.48, 6.85, 33.65], [1.73, 5.8, 31.69], [2.48, 3.61, 31.69], [1.75, 2.57, 29.72], [2.49, 6.87, 29.77], [1.76, 5.79, 27.85], [2.51, 3.6, 27.74], [1.63, 2.44, 25.88], [2.42, 6.73, 25.84], [-1.54, 7.64, 43.01], [-0.68, 5.62, 43.64], [-1.32, 4.72, 41.54], [2.48, 0.36, 41.42], [-1.33, 7.94, 39.47], [-0.59, 5.75, 39.52], [-1.32, 4.72, 37.55], [2.48, 0.37, 37.55], [-1.32, 7.96, 35.6], [-0.58, 5.77, 35.6], [-1.32, 4.72, 33.65], [2.48, 0.37, 33.65], [-1.32, 7.96, 31.69], [-0.58, 5.77, 31.69], [-1.32, 4.72, 29.74], [2.48, 0.37, 29.76], [-1.33, 7.96, 27.84], [-0.55, 5.78, 27.8], [-1.27, 4.68, 25.87], [2.36, 0.26, 25.82]], "largest_force_eV_per_A": 0.073}, "run_times": ["structure search with the learned potential PET-MAD and D3 (180 atoms): 440 s on 16 vCPUs (AMD EPYC).", "r²SCAN+rVV10 potentials and edges of a bulk crystal in our DFT code, 2 runs (2 to 40 atoms): 3 to 9 s each on 16 vCPUs (AMD EPYC).", "HSE06 band edges of a bulk crystal in our DFT code (40 atoms): 12 s on 60 vCPUs (AMD EPYC).", "HSE06 band edges of a bulk crystal in our DFT code (2 atoms): 8 s on 16 vCPUs (Intel Xeon).", "r²SCAN+rVV10 relaxation of a slab in our DFT code, 5 runs (80 to 180 atoms): 37 to 472 s each on 16 vCPUs (AMD EPYC).", "r²SCAN+rVV10 single point of a slab in our DFT code, 2 runs (180 atoms): 177 to 194 s each on 60 vCPUs (AMD EPYC, Intel Xeon).", "r²SCAN+rVV10 single point of a slab in our DFT code, 3 runs (80 to 100 atoms): 88 to 112 s each on 16 vCPUs (AMD EPYC)."]}